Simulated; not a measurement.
{"material": "amorphous Al₆₉Si₃₁ oxide", "family": "silicate, aluminate and oxynitride glasses", "design": {"Al": 69, "Mg": 0, "Sr": 0, "La": 0, "Y": 0, "Sc": 0, "Ta": 0, "Ti": 0, "nitrogen": 0}, "nominal_atomic_percent": {"Al": 25.99, "Si": 11.68, "O": 62.34}, "method": "One small cell of this glass, which a learned potential quenched from the melt. r²SCAN in the DFT code relaxed the atoms without spin, in a cell whose volume the potential had set, and HSE06 was run on the result. A gap lies between a cell's highest filled and lowest empty levels at Γ, so tail and defect states count. The formation energy is from the elements' crystals and O₂ and N₂ molecules, with no correction. The quench is many orders of magnitude faster than any real melt's, and the glass has no hydrogen or pores, so a deposited film may be denser or lighter. This composition may crystallise or unmix when it is really melted.", "check_against_measurements": "None of these values has been checked against measurements.", "atoms_in_the_cell": {"Al": 20, "O": 48, "Si": 9}, "shows_crystalline_order": false, "formation_energy_ev_per_atom": -3.048, "r2scan_gap_ev": 4.363, "hse06_gap_ev": 5.479, "relaxation": {"converged": true, "steps": 7, "energy_change_ev": -0.061, "largest_force_left_ev_per_angstrom": 0.036}, "structure_from_the_learned_potential": {"cubic_cell_side_angstrom": 9.868, "positions_angstrom": {"Al": [[0.097, 6.921, 4.755], [7.611, 5.214, 0.425], [7.453, 2.131, 3.014], [3.94, 8.19, 2.363], [7.886, 8.013, 7.416], [2.704, 6.634, 8.242], [7.624, 8.754, 3.402], [5.184, 1.08, 3.605], [5.249, 2.728, 0.824], [0.585, 3.005, 2.291], [4.808, 5.375, 0.672], [9.733, 5.234, 7.695], [7.862, 3.278, 7.848], [4.553, 0.914, 6.488], [9.641, 0.515, 8.206], [4.129, 5.826, 3.819], [0.311, 9.554, 5.511], [8.87, 4.166, 4.986], [5.95, 3.5, 5.409], [2.318, 4.25, 9.688]], "O": [[4.957, 2.025, 5.088], [0.767, 6.415, 3.227], [3.728, 9.433, 5.812], [0.954, 1.028, 6.981], [1.366, 8.09, 5.579], [1.433, 5.39, 8.456], [9.099, 3.779, 6.689], [8.268, 5.856, 4.83], [0.779, 5.478, 5.697], [7.081, 8.937, 9.027], [8.656, 5.488, 1.75], [3.776, 3.658, 0.762], [5.186, 8.688, 1.223], [1.567, 2.853, 8.831], [9.049, 6.793, 7.572], [1.151, 4.504, 1.332], [3.783, 0.156, 3.102], [6.073, 0.479, 7.172], [4.29, 6.306, 2.117], [3.527, 1.654, 7.623], [7.788, 8.539, 1.677], [8.483, 4.509, 8.953], [6.47, 6.606, 0.248], [0.479, 3.624, 4.048], [6.204, 4.214, 0.671], [5.835, 1.426, 9.716], [8.144, 1.559, 8.459], [3.69, 5.648, 9.263], [8.932, 9.375, 6.925], [2.427, 8.139, 9.069], [9.027, 8.482, 4.46], [2.979, 4.632, 4.193], [3.551, 7.506, 4.098], [6.425, 7.546, 3.858], [1.219, 0.38, 4.131], [6.912, 0.5, 3.654], [2.174, 8.953, 1.756], [7.461, 3.22, 4.443], [2.068, 3.242, 6.189], [5.733, 2.299, 2.461], [5.603, 5.267, 4.801], [6.641, 7.272, 6.446], [6.363, 3.499, 7.063], [1.853, 1.829, 2.095], [8.844, 2.419, 2.104], [3.364, 6.879, 6.657], [0.603, 7.127, 0.733], [0.356, 9.653, 9.655]], "Si": [[3.028, 8.028, 5.604], [6.751, 6.523, 5.042], [2.138, 0.454, 2.834], [1.343, 8.507, 0.309], [0.325, 5.928, 1.776], [6.686, 0.691, 8.61], [6.603, 8.194, 0.666], [1.693, 4.272, 5.04], [2.053, 2.21, 7.441]]}}, "structure_relaxed_by_dft": {"cubic_cell_side_angstrom": 9.868, "positions_angstrom": {"Al": [[0.112, 6.925, 4.749], [7.603, 5.225, 0.437], [7.469, 2.136, 3.023], [3.932, 8.181, 2.346], [7.876, 8.012, 7.409], [2.707, 6.622, 8.231], [7.639, 8.75, 3.395], [5.184, 1.08, 3.607], [5.238, 2.736, 0.831], [0.584, 3.002, 2.275], [4.785, 5.36, 0.673], [9.707, 5.246, 7.749], [7.863, 3.286, 7.861], [4.546, 0.905, 6.504], [9.636, 0.514, 8.209], [4.135, 5.828, 3.819], [0.326, 9.555, 5.521], [8.897, 4.181, 5.003], [5.969, 3.485, 5.431], [2.311, 4.256, 9.674]], "O": [[4.966, 2.015, 5.1], [0.777, 6.436, 3.215], [3.719, 9.428, 5.819], [0.95, 1.035, 6.978], [1.368, 8.085, 5.6], [1.427, 5.388, 8.453], [9.102, 3.803, 6.713], [8.272, 5.859, 4.834], [0.772, 5.469, 5.668], [7.083, 8.95, 9.03], [8.638, 5.516, 1.77], [3.768, 3.664, 0.772], [5.186, 8.691, 1.224], [1.567, 2.848, 8.827], [9.037, 6.808, 7.632], [1.134, 4.507, 1.329], [3.777, 0.158, 3.096], [6.071, 0.468, 7.177], [4.282, 6.304, 2.117], [3.53, 1.674, 7.622], [7.803, 8.565, 1.671], [8.478, 4.502, 8.981], [6.48, 6.625, 0.238], [0.489, 3.613, 4.038], [6.193, 4.225, 0.685], [5.832, 1.441, 9.718], [8.136, 1.56, 8.461], [3.675, 5.636, 9.268], [8.933, 9.375, 6.92], [2.419, 8.144, 9.031], [9.037, 8.484, 4.462], [2.992, 4.617, 4.172], [3.548, 7.505, 4.096], [6.439, 7.535, 3.83], [1.21, 0.372, 4.117], [6.909, 0.497, 3.66], [2.171, 8.939, 1.741], [7.488, 3.206, 4.47], [2.084, 3.253, 6.18], [5.738, 2.313, 2.475], [5.614, 5.259, 4.797], [6.639, 7.277, 6.432], [6.357, 3.498, 7.087], [1.846, 1.814, 2.068], [8.851, 2.395, 2.095], [3.375, 6.846, 6.638], [0.598, 7.113, 0.705], [0.346, 9.655, 9.662]], "Si": [[3.031, 8.017, 5.609], [6.756, 6.521, 5.034], [2.13, 0.443, 2.816], [1.337, 8.491, 0.281], [0.318, 5.935, 1.775], [6.68, 0.694, 8.617], [6.615, 8.199, 0.669], [1.699, 4.279, 5.023], [2.052, 2.217, 7.433]]}}, "run_times": ["a learned potential's quench at 7 K/ps in LAMMPS, 4 melts to a run, 4 runs (398 to 401 atoms): 4,048 to 4,113 s each on 4 vCPUs (AMD EPYC).", "a learned potential's quench of 6 small cells in LAMMPS (77 atoms): 215 s on 4 vCPUs (AMD EPYC).", "r²SCAN relaxation, 6 runs (77 atoms): 14 to 59 s each on 16 vCPUs (AMD EPYC, Intel Xeon).", "r²SCAN single point, 6 runs (77 atoms): 7 to 14 s each on 16 vCPUs (AMD EPYC, Intel Xeon).", "HSE06 single point, 6 runs (77 atoms): 19 to 94 s each on 16 vCPUs (AMD EPYC, Intel Xeon)."]}